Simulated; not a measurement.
{"material": "C2/m Ga₂O₃(100) on Fm-3m GeTe(100)", "family": "junctions of semiconductors and insulators", "design": {"substrate": "GeTe Fm-3m", "film": "Ga2O3", "fit": 1}, "method": "One abrupt interface between two stoichiometric slabs in vacuum, at 0 K, with the film strained to the substrate. Indices are on the axes of each space group's standard setting. Each crystal was relaxed beforehand in r²SCAN+rVV10 in VASP. The learned potential PET-MAD ranked its faces and endings, and with D3 chose the arrangement, and but for magnetic metals and some other magnets set the film's thinning and inner displacements and each slab's far face, which DFT holds as they are. r²SCAN+rVV10 in our DFT code (PAW, 480 eV, dipole correction) relaxed up to 6 Å on each side of the interface, and the same atoms of each slab alone, for up to three pairs of endings. The values are those of the pair with the highest work of separation less the cost of its two cuts, which is the potential's less what the bare slabs gain in DFT. Band edges are those of the unstrained bulk crystals in HSE06, plus any spin–orbit shift from r²SCAN in VASP, lined up by the atoms' potentials in each slab's middle, and followed to the interface along any field there.", "check_against_measurements": {"summary": "The valence offsets were compared with published measurements on 103 pairs, whatever face was measured, and the conduction offsets on 40, many of them derived from measured gaps. They were 0.91 and 0.93 eV off (root mean square). Half of the valence offsets were within 0.38 eV, but 19 missed by over 1 eV, and the worst by 3.9 eV. Sorted afterwards, those with a face that is said to be made neutral by a partly filled plane, or with a warning of a field, did no better than predicting no change, and those with a gap of over 6 eV were about 1.2 eV off. The work and the dipole are unchecked. About a fifth of the library was added after this comparison: most of its magnets, ordered alloys and semimetals, every crystal of over 24 atoms, and those with Pr, Nd or a noble gas.", "properties": {"valence offset": {"bar": "missed, with a mean error in a change of 0.92 eV, against a bar of 0.35 and 1.76 for predicting no change", "least_change_taken_as_resolved": "0.95 eV"}, "conduction offset": {"bar": "missed, with a mean error in a change of 0.70 eV, against a bar of 0.35 and 1.42 for predicting no change", "least_change_taken_as_resolved": "0.95 eV"}}}, "known_limit": "Our DFT code often warns that a k-mesh, which is shifted off Γ, lacks the crystal's symmetry. For 107 bulk crystals with that warning, the HSE06 gaps were within 0.1 eV of VASP's. Its effect on the slabs is untested.", "warnings": ["Spin–orbit coupling may close or invert GeTe's gap, which these edges don't allow for, so they may be out by a few tenths of an eV.", "Nothing tests how far the two crystals would react in time, or whether this interface could be grown. Other faces, endings or oxygen contents can give very different values."], "substrate": {"formula": "GeTe", "space_group": "Fm-3m", "lattice_lengths_A": [5.945, 5.945, 5.945], "face": "(100)", "cells_in_the_ending": 1, "outer_planes_before_relaxing": "GeTe, GeTe at 3.0 Å", "on_the_relaxed_bare_face": "each element's outermost atom lies at a depth of 0.0 Å for Te and 0.2 Å for Ge", "hse06_gap_eV": 0.28, "r2scan_rvv10_gap_without_spin_orbit_coupling_eV": 0.12, "spin_orbit_coupling_included": true, "bare_ionisation_energy_eV": 4.33, "bare_electron_affinity_eV": 4.04}, "film": {"formula": "Ga2O3", "space_group": "C2/m", "lattice_lengths_A": [12.235, 3.04, 5.807], "face": "(100)", "cells_in_the_ending": 1, "outer_planes_before_relaxing": "GaO₂, Ga at 1.0 Å, O₂ at 2.1 Å", "on_the_relaxed_bare_face": "each element's outermost atom lies at a depth of 0.0 Å for O and 0.3 Å for Ga", "note": "The lattice lengths are the unstrained crystal's, and the bare levels the strained film's.", "hse06_gap_eV": 4.17, "r2scan_rvv10_gap_without_spin_orbit_coupling_eV": 2.97, "spin_orbit_coupling_included": true, "bare_ionisation_energy_eV": 8.17, "bare_electron_affinity_eV": 4.01}, "fit": "2 cells of Ga₂O₃(100) on 2 of GeTe(100), with [010] along [001], in 35.3 Å² and 112 atoms; the film is strained by +2.4% and −2.2% in the plane and +0.0% along its normal", "values": {"valence_offset_eV": -3.2, "conduction_offset_eV": 0.69, "work_of_separation_J_per_m2": 0.46, "shortest_distance_across_A": 3.16, "interface_dipole_eV": 0.65, "alignment": "straddling (type I), with the lower conduction edge in GeTe and the higher valence edge in GeTe"}, "standard_errors": {}, "definitions": {"valence_offset_eV": "The film's valence edge less the substrate's.", "conduction_offset_eV": "The film's conduction edge less the substrate's.", "work_of_separation_J_per_m2": "The energy to part the interface into two relaxed slabs, with the film still strained.", "shortest_distance_across_A": "The shortest distance between an atom of the substrate and one of the film.", "interface_dipole_eV": "How far joining raises the film's levels against the substrate's, from where a common vacuum level puts them."}, "search": ["the learned potential PET-MAD, with D3's dispersion, relaxed 32 placings, and has a work of separation of 0.42 J/m² for this one", "GeTe ends, before relaxing and in one cell of its face, in GeTe, GeTe at 3.0 Å", "Ga₂O₃ ends, before relaxing and in one cell of its face, in GaO₂, Ga at 1.0 Å, O₂ at 2.1 Å"], "other_endings": [], "bonding": "shortest distance across 3.16 Å (Ga–Te, the film's atom first); contacts within 1.17 times their covalent radii and 0.7 Å of both atoms' shortest: none", "structure": {"cell_A": [[4.204, 4.204, 0.0], [-4.204, 4.204, 0.0], [0.0, 0.0, 60.48]], "symbols": "Ge Te Ge Te Ge Te Ge Te Ge Te Ge Te Ge Te Ge Te Ge Te Ge Te Ge Te Ge Te Ge Te Ge Te Ge Te Ge Te O O Ga Ga O O Ga Ga O O O O Ga Ga O O Ga Ga O O O O Ga Ga O O Ga Ga O O O O Ga Ga O O Ga Ga O O O O Ga Ga O O Ga Ga O O O O Ga Ga O O Ga Ga O O O O Ga Ga O O Ga Ga O O O O Ga Ga O O Ga Ga O O", "substrate_atoms": 32, "positions_from_the_learned_potential_A": [[2.1, 2.27, 7.6], [0.0, 8.29, 7.43], [-0.0, 0.09, 10.26], [-2.1, 6.2, 10.38], [2.1, 2.1, 13.41], [0.0, 0.0, 13.41], [0.0, 0.0, 16.38], [2.1, 2.1, 16.38], [2.1, 2.1, 19.35], [0.0, 0.0, 19.35], [0.0, 0.0, 22.32], [2.1, 2.1, 22.32], [2.08, 2.18, 25.49], [-0.02, 8.29, 25.38], [0.01, 0.17, 28.19], [-2.12, 6.2, 28.27], [-2.1, 2.27, 7.6], [0.0, 4.08, 7.43], [-0.0, 4.3, 10.26], [2.1, 6.2, 10.38], [2.1, 6.31, 13.41], [0.0, 4.2, 13.41], [-0.0, 4.2, 16.38], [2.1, 6.31, 16.38], [2.1, 6.31, 19.35], [-0.0, 4.2, 19.35], [-0.0, 4.2, 22.32], [2.1, 6.31, 22.32], [-2.12, 2.18, 25.41], [-0.02, 4.09, 25.39], [-0.02, 4.4, 28.16], [2.09, 6.18, 28.22], [-0.28, 4.12, 53.05], [-2.09, 5.93, 53.03], [-0.13, 6.07, 52.77], [0.92, 2.93, 52.21], [1.96, 3.99, 51.12], [-0.1, 6.05, 50.87], [-1.18, 5.03, 49.83], [-0.07, 1.81, 49.17], [1.85, 1.99, 49.03], [-0.01, 3.86, 48.96], [1.9, 4.04, 47.15], [-2.1, 3.86, 47.06], [-0.17, 4.03, 46.97], [-1.16, 7.11, 46.2], [-2.24, 6.09, 45.12], [-0.07, 3.92, 45.05], [0.95, 5.01, 43.98], [-2.15, 5.98, 43.2], [-0.22, 6.15, 43.12], [2.1, 3.87, 43.03], [1.9, 1.94, 41.21], [0.01, 3.85, 41.12], [1.94, 4.02, 41.03], [-1.16, 5.0, 40.26], [-0.14, 6.08, 39.18], [2.04, 3.92, 39.11], [0.95, 2.9, 38.04], [-2.14, 3.88, 37.26], [-0.21, 4.05, 37.17], [-2.1, 5.97, 37.09], [-0.19, 6.14, 35.26], [0.04, 1.71, 35.19], [-2.24, 6.1, 35.09], [0.98, 4.99, 34.4], [-0.1, 3.96, 33.35], [-2.16, 6.03, 33.12], [-1.13, 7.08, 32.04], [-0.08, 3.93, 31.48], [1.88, 4.08, 31.19], [0.06, 5.89, 31.16], [1.82, 6.22, 53.05], [0.02, 8.03, 53.03], [-2.23, 3.97, 52.77], [3.02, 5.03, 52.21], [-0.14, 1.89, 51.12], [-2.21, 3.95, 50.87], [0.92, 7.13, 49.83], [2.04, 3.91, 49.17], [3.96, 4.09, 49.03], [2.09, 5.97, 48.96], [-0.21, 1.94, 47.15], [0.01, 5.96, 47.06], [1.94, 6.13, 46.97], [-3.26, 5.0, 46.2], [-0.14, 8.19, 45.12], [2.03, 6.02, 45.05], [-1.15, 2.9, 43.98], [-0.05, 8.08, 43.2], [-2.32, 4.05, 43.12], [-0.0, 1.77, 43.03], [4.0, 4.04, 41.21], [2.11, 5.95, 41.12], [-0.16, 1.92, 41.03], [0.95, 7.1, 40.26], [-2.24, 3.98, 39.18], [-0.07, 1.82, 39.11], [3.05, 5.0, 38.04], [-0.04, 5.98, 37.26], [1.89, 6.15, 37.17], [-0.0, 8.07, 37.09], [-2.29, 4.04, 35.26], [2.14, 3.81, 35.19], [-0.14, 8.2, 35.08], [-1.13, 2.88, 34.4], [2.0, 6.06, 33.33], [-0.06, 8.12, 33.12], [-3.22, 4.98, 32.05], [2.02, 6.04, 31.44], [-0.21, 1.97, 31.19], [-2.03, 3.8, 31.18]], "relaxed_positions_A": [[2.1, 2.27, 7.6], [0.0, 8.29, 7.43], [-0.0, 0.09, 10.26], [-2.1, 6.2, 10.38], [2.1, 2.1, 13.41], [0.0, 0.0, 13.41], [0.0, 0.0, 16.38], [2.1, 2.1, 16.38], [2.1, 2.1, 19.35], [0.0, 0.0, 19.35], [0.0, 0.0, 22.32], [2.1, 2.1, 22.32], [2.08, 2.21, 25.5], [-0.02, 8.32, 25.39], [-0.01, 0.18, 28.17], [-2.13, 6.23, 28.28], [-2.1, 2.27, 7.6], [0.0, 4.08, 7.43], [-0.0, 4.3, 10.26], [2.1, 6.2, 10.38], [2.1, 6.31, 13.41], [0.0, 4.2, 13.41], [0.0, 4.2, 16.38], [2.1, 6.31, 16.38], [2.1, 6.31, 19.35], [0.0, 4.2, 19.35], [0.0, 4.2, 22.32], [2.1, 6.31, 22.32], [-2.13, 2.22, 25.4], [-0.02, 4.11, 25.4], [-0.05, 4.42, 28.16], [2.07, 6.2, 28.23], [-0.26, 4.14, 53.01], [-2.07, 5.95, 52.99], [-0.11, 6.09, 52.73], [0.93, 2.95, 52.17], [1.98, 4.0, 51.08], [-0.09, 6.07, 50.84], [-1.17, 5.05, 49.79], [-0.05, 1.83, 49.13], [1.87, 2.01, 48.99], [0.0, 3.88, 48.92], [1.91, 4.06, 47.11], [-2.08, 3.87, 47.02], [-0.15, 4.04, 46.94], [-1.14, 7.12, 46.16], [-2.23, 6.1, 45.09], [-0.05, 3.94, 45.01], [0.96, 5.02, 43.94], [-2.13, 6.0, 43.16], [-0.2, 6.17, 43.08], [2.11, 3.88, 42.99], [1.92, 1.95, 41.17], [0.03, 3.87, 41.08], [1.96, 4.04, 41.0], [-1.14, 5.02, 40.22], [-0.12, 6.1, 39.15], [2.05, 3.94, 39.07], [0.97, 2.92, 38.0], [-2.13, 3.89, 37.22], [-0.2, 4.06, 37.14], [-2.09, 5.98, 37.05], [-0.17, 6.16, 35.24], [0.05, 1.73, 35.17], [-2.23, 6.12, 35.04], [1.0, 5.0, 34.36], [-0.08, 3.97, 33.32], [-2.15, 6.05, 33.11], [-1.11, 7.1, 32.01], [-0.06, 3.95, 31.43], [1.9, 4.09, 31.19], [0.07, 5.91, 31.16], [1.84, 6.24, 53.01], [0.03, 8.05, 52.99], [-2.21, 3.99, 52.73], [3.03, 5.05, 52.17], [-0.13, 1.9, 51.08], [-2.19, 3.97, 50.84], [0.93, 7.15, 49.79], [2.05, 3.93, 49.13], [3.97, 4.11, 48.99], [2.1, 5.98, 48.92], [-0.19, 1.96, 47.11], [0.02, 5.97, 47.02], [1.95, 6.15, 46.94], [-3.25, 5.02, 46.16], [-0.12, 8.2, 45.09], [2.05, 6.04, 45.01], [-1.14, 2.92, 43.94], [-0.03, 8.1, 43.16], [-2.3, 4.07, 43.08], [0.01, 1.78, 42.99], [4.02, 4.05, 41.17], [2.13, 5.97, 41.08], [-0.15, 1.94, 41.0], [0.96, 7.12, 40.22], [-2.22, 4.0, 39.15], [-0.05, 1.83, 39.07], [3.07, 5.02, 38.0], [-0.03, 5.99, 37.22], [1.91, 6.17, 37.14], [0.02, 8.08, 37.05], [-2.28, 4.06, 35.23], [2.16, 3.84, 35.17], [-0.13, 8.22, 35.04], [-1.11, 2.89, 34.36], [2.02, 6.07, 33.3], [-0.05, 8.14, 33.1], [-3.21, 5.0, 32.02], [2.04, 6.06, 31.39], [-0.19, 1.99, 31.19], [-2.02, 3.82, 31.18]], "largest_force_eV_per_A": 0.066}, "run_times": ["structure search with the learned potential PET-MAD and D3 (112 atoms): 317 s on 16 vCPUs (AMD EPYC).", "r²SCAN+rVV10 potentials and edges of a bulk crystal in our DFT code, 2 runs (2 to 10 atoms): 3 to 6 s each on 16 vCPUs (AMD EPYC).", "HSE06 band edges of a bulk crystal in our DFT code, 2 runs (2 to 10 atoms): 5 to 10 s each on 16 vCPUs (AMD EPYC).", "r²SCAN+rVV10 relaxation of a slab in our DFT code, 3 runs (32 to 112 atoms): 42 to 666 s each on 16 vCPUs (AMD EPYC, Intel Xeon).", "r²SCAN+rVV10 single point of a slab in our DFT code, 3 runs (32 to 112 atoms): 17 to 335 s each on 16 vCPUs (AMD EPYC, Intel Xeon)."]}